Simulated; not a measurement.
{"property": "how strain changes a point defect's energies", "host": "zinc-blende GaP", "formula": "GaP", "defect": "Cd on a site of Ga paired with Si on a site of Ga", "symbol": "Cd_Ga–Si_Ga", "method": "Plane-wave PAW DFT, in a supercell of 256 sites with one k-point away from Γ, Gaussian smearing of 0.01 eV and no symmetry, at 0 K and without vibrations, dispersion or spin–orbit coupling. Each charge starts from its own lowest site, structure and spin, which a search of many sites, rebonded shapes and random moves had found in r²SCAN and HSE06, without strain and with an older build. HSE06 relaxed the atoms to 0.005 eV/Å without strain, and to 0.01 at each strain of the series. DD-r²SCAN and r²SCAN each moved the atoms again, without strain. Each method has its own lattice and elastic constants, and its cutoff's middle is 390 eV in HSE06, 450 eV in DD-r²SCAN and 450 eV in r²SCAN. DD-r²SCAN is a dielectric-dependent global hybrid on r²SCAN, whose 10.7% of exact exchange is the inverse of r²SCAN's optical permittivity. G₀W₀ gives only the slope of the host's gap, on r²SCAN's orbitals and lattice and among 6×6×6 k-points. Each relaxed cell was searched for lower electronic states. A strained one starts from the unstrained structure and magnetic order, so another form may come lower under strain. Dipoles come from the stress less the perfect supercell's, averaged over the defect's own symmetry.", "known_error": "Against measurements, and as a share of their mean size, HSE06 missed the volumes of 12 dopants in Si, Ge, GaAs and diamond by 20% on average, the pressure shifts of 16 levels in Si, Ge, GaAs and InP by 19%, and the traceless dipoles of 6 defects in Si and diamond by 26%, with every clear sign right. Most of those levels' shifts are largely the band's own. No other host was checked, and so no oxide or nitride.", "definitions": "Strain and stress are positive in tension. The conventional cell's a lies along x and its b in the plane of x and y, and tensors are listed as xx, yy, zz, yz, xz and xy. The elastic dipole is minus the formation energy's slope in the strain, with the atoms' chemical potentials fixed. The relaxation volume is that energy's slope in the pressure, where 1 Å³ is 6.24 meV/GPa. It's the crystal's change of volume at a fixed number of sites. An atom's listed neighbours are only its nearest, and may leave out bonds that are over about a tenth longer. Under biaxial strain the crystal is a film on the named plane with a free face, and under uniaxial stress a bar along the named direction with free sides, both by linear elasticity. Slopes are for the printed orientation under each equivalent plane or direction. The series takes at each sign the one that lowers the energy most, as if the defect could turn.", "notes": [], "host_crystal": {"space_group": "F-43m", "a_b_c_Å": {"HSE06": [5.465, 5.465, 5.465], "DD-r²SCAN": [5.444, 5.444, 5.444], "r²SCAN": [5.452, 5.452, 5.452]}, "volume_per_atom_Å3": {"HSE06": 20.4, "DD-r²SCAN": 20.17, "r²SCAN": 20.26}, "bulk_modulus_GPa": {"HSE06": 88, "DD-r²SCAN": 91, "r²SCAN": 88}, "elastic_constants_in_HSE06_GPa": {"C11": 142, "C12": 61, "C44": 72}, "band_gap_eV": {"HSE06": 2.27, "DD-r²SCAN": 2.35, "r²SCAN": 1.85}, "gap_under_pressure_meV_per_GPa": {"HSE06": -20.1, "DD-r²SCAN": -17.8, "r²SCAN": -19.1, "G₀W₀": -13.3}}, "states": [{"charge": 0, "net_spin_μB": 0, "structure_in_HSE06": {"point_group_within_0.04_Å": "m", "in_words": "One Si has 4 P at 2.24 to 2.29 Å, and lies on a site of Ga, which in the perfect crystal has 4 neighbours at a mean 2.37 Å. One Cd has 4 P at 2.49 to 2.53 Å, and lies on a site of Ga, which in the perfect crystal has 4 neighbours at a mean 2.37 Å.", "nearest_atoms_Å": ["Si -1.38 -1.38 -0.02", "Cd 1.38 1.38 0.02", "P -0.12 -0.12 -1.38", "P -2.71 -2.71 -1.31", "P -0.04 -2.67 1.32", "P -2.67 -0.04 1.32", "P 2.81 2.81 -1.43", "P -0.06 2.83 1.45", "P 2.83 -0.06 1.45"]}, "Bader_charges_and_volumes_in_HSE06": "Si +2.07 e and 9.3 Å³; Cd +0.60 e and 20.3 Å³; the perfect host's Ga +0.97 e and 14.6 Å³; the perfect host's P -0.97 e and 26.2 Å³", "elastic_dipole_eV": {"HSE06": [2.7, 2.7, 2.1, -0.1, -0.1, 0.1], "DD-r²SCAN": [3.0, 3.0, 2.4, -0.1, -0.1, 0.1], "r²SCAN": [3.0, 3.0, 2.4, -0.1, -0.1, 0.1]}, "relaxation_volume_Å3": {"HSE06": 4.5, "DD-r²SCAN": 5.0, "r²SCAN": 5.1}, "slopes_of_the_formation_energy": {"meV_per_%_of_biaxial_strain": {"(0 0 1)": {"HSE06": -36, "DD-r²SCAN": -40, "r²SCAN": -39}, "(0 1 0), (1 0 0)": {"HSE06": -24, "DD-r²SCAN": -29, "r²SCAN": -28}}, "meV_per_%_of_strain_under_uniaxial_stress": {"[1 1 0]": {"HSE06": -19, "DD-r²SCAN": -21, "r²SCAN": -21}, "[1 -1 0]": {"HSE06": -16, "DD-r²SCAN": -18, "r²SCAN": -18}, "[1 0 -1], [0 1 -1]": {"HSE06": -13, "DD-r²SCAN": -15, "r²SCAN": -15}, "[0 1 1], [1 0 1]": {"HSE06": -11, "DD-r²SCAN": -13, "r²SCAN": -13}}}}], "agreement_of_the_methods": "Each of the defect's volumes and slopes has 3 methods. Of the 7 that aren't close to zero, they agree on every sign, and their range is a median 12% of the largest size.", "series_in_HSE06": {"hydrostatic_pressure": {"volume_change_%": [-1.5, 0.0, 1.5], "pressure_GPa": [1.36, 0.0, -1.27], "band_gap_eV": [2.246, 2.271, 2.295], "charge_0": {"change_in_formation_energy_meV": [37, 0, -37], "mean_distance_from_Si_to_its_4_nearest_P_Å": [2.268, 2.278, 2.288], "mean_distance_from_Cd_to_its_4_nearest_P_Å": [2.491, 2.503, 2.516]}}, "biaxial_strain_on_(0 0 1)_unless_another_is_named": {"strain_%": [-2.0, -1.0, 0.0, 1.0, 2.0], "stress_GPa": [-3.21, -1.55, 0.0, 1.46, 2.82], "volume_change_per_unit_strain": 1.14, "band_gap_eV": [2.046, 2.16, 2.271, 2.114, 1.959], "charge_0": {"plane": ["(0 1 0)", "(0 1 0)", null, "(0 0 1)", "(0 0 1)"], "change_in_formation_energy_meV": [43, 23, 0, -37, -76], "mean_distance_from_Si_to_its_4_nearest_P_Å": [2.262, 2.27, 2.278, 2.285, 2.292], "mean_distance_from_Cd_to_its_4_nearest_P_Å": [2.486, 2.494, 2.503, 2.514, 2.525]}}, "uniaxial_stress_along_[1 1 0]_unless_another_is_named": {"strain_%": [-1.0, 0.0, 1.0], "stress_GPa": [-1.5, 0.0, 1.44], "volume_change_per_unit_strain": 0.56, "band_gap_eV": [2.175, 2.271, 2.183], "charge_0": {"direction": ["[0 1 1]", null, "[1 1 0]"], "change_in_formation_energy_meV": [10, 0, -20], "mean_distance_from_Si_to_its_4_nearest_P_Å": [2.274, 2.278, 2.281], "mean_distance_from_Cd_to_its_4_nearest_P_Å": [2.499, 2.503, 2.509]}}}, "run_times": ["HSE06 relaxation and search for lower states of the perfect supercell, in the DFT code (256 atoms): 56 s on one H200.", "HSE06 relaxation and search for lower states, in the DFT code (256 atoms): 61 s on one H100.", "HSE06 relaxations and searches for lower states under strain of the perfect supercell, in the DFT code, 4 runs (256 atoms): 94 to 179 s each on one H200.", "HSE06 relaxations and searches for lower states under strain of the perfect supercell, in the DFT code (256 atoms): 179 s on one H100.", "HSE06 relaxations and searches for lower states under strain, in the DFT code (256 atoms): 421 s on one H100.", "DD-r²SCAN relaxation and search for lower states of the perfect supercell, in the DFT code (256 atoms): 72 s on one H100.", "DD-r²SCAN relaxation and search for lower states, in the DFT code (256 atoms): 85 s on one H100.", "r²SCAN relaxation and search for lower states of the perfect supercell, in the DFT code (256 atoms): 176 s on 32 vCPUs (AMD EPYC).", "r²SCAN relaxation and search for lower states, in the DFT code (256 atoms): 260 s on 32 vCPUs (AMD EPYC 9755)."]}